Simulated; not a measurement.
{"material": "F-43m BN(100) on P2₁/c Ca₃WO₆(001)", "family": "junctions of semiconductors and insulators", "design": {"substrate": "Ca3WO6", "film": "BN F-43m", "fit": 1}, "method": "One abrupt interface between two stoichiometric slabs in vacuum, at 0 K, with the film strained to the substrate. Indices are on the axes of each space group's standard setting. Each crystal was relaxed beforehand in r²SCAN+rVV10 in VASP. The learned potential PET-MAD ranked its faces and endings, and with D3 chose the arrangement, and but for magnetic metals and some other magnets set the film's thinning and inner displacements and each slab's far face, which DFT holds as they are. r²SCAN+rVV10 in our DFT code (PAW, 480 eV, dipole correction) relaxed up to 6 Å on each side of the interface, and the same atoms of each slab alone, for up to three pairs of endings. The values are those of the pair with the highest work of separation less the cost of its two cuts, which is the potential's less what the bare slabs gain in DFT. Band edges are those of the unstrained bulk crystals in HSE06, plus any spin–orbit shift from r²SCAN in VASP, lined up by the atoms' potentials in each slab's middle, and followed to the interface along any field there.", "check_against_measurements": {"summary": "The valence offsets were compared with published measurements on 103 pairs, whatever face was measured, and the conduction offsets on 40, many of them derived from measured gaps. They were 0.91 and 0.93 eV off (root mean square). Half of the valence offsets were within 0.38 eV, but 19 missed by over 1 eV, and the worst by 3.9 eV. Sorted afterwards, those with a face that is said to be made neutral by a partly filled plane, or with a warning of a field, did no better than predicting no change, and those with a gap of over 6 eV were about 1.2 eV off. The work and the dipole are unchecked. About a fifth of the library was added after this comparison: most of its magnets, ordered alloys and semimetals, every crystal of over 24 atoms, and those with Pr, Nd or a noble gas.", "properties": {"valence offset": {"bar": "missed, with a mean error in a change of 0.92 eV, against a bar of 0.35 and 1.76 for predicting no change", "least_change_taken_as_resolved": "0.95 eV"}, "conduction offset": {"bar": "missed, with a mean error in a change of 0.70 eV, against a bar of 0.35 and 1.42 for predicting no change", "least_change_taken_as_resolved": "0.95 eV"}}}, "known_limit": "Our DFT code often warns that a k-mesh, which is shifted off Γ, lacks the crystal's symmetry. For 107 bulk crystals with that warning, the HSE06 gaps were within 0.1 eV of VASP's. Its effect on the slabs is untested.", "warnings": ["Nothing tests how far the two crystals would react in time, or whether this interface could be grown. Other faces, endings or oxygen contents can give very different values."], "caution": "Some of these results are doubtful; see the notes after them.", "substrate": {"formula": "Ca3WO6", "space_group": "P2_1/c", "lattice_lengths_A": [5.518, 5.811, 9.664], "face": "(001)", "cells_in_the_ending": 1, "outer_planes_before_relaxing": "Ca₂O, O at 0.4 Å, O₂ at 1.7 Å, CaW at 2.2 Å", "on_the_relaxed_bare_face": "each element's outermost atom lies at a depth of 0.0 Å for O, 0.3 Å for Ca and 2.1 Å for W", "hse06_gap_eV": 4.62, "r2scan_rvv10_gap_without_spin_orbit_coupling_eV": 3.63, "spin_orbit_coupling_included": true, "bare_ionisation_energy_eV": 6.13, "bare_electron_affinity_eV": 1.51}, "film": {"formula": "BN", "space_group": "F-43m", "lattice_lengths_A": [3.611, 3.611, 3.611], "face": "(100)", "cells_in_the_ending": 2, "outer_planes_before_relaxing": "B, N₂ at 0.9 Å, B₂ at 1.8 Å, N₂ at 2.7 Å", "on_the_relaxed_bare_face": "each element's outermost atom lies at a depth of 0.0 Å for B and 0.4 Å for N", "note": "The lattice lengths are the unstrained crystal's, and the bare levels the strained film's.", "hse06_gap_eV": 5.79, "r2scan_rvv10_gap_without_spin_orbit_coupling_eV": 4.96, "spin_orbit_coupling_included": false, "bare_ionisation_energy_eV": 6.2, "bare_electron_affinity_eV": 0.4}, "fit": "10 cells of BN(100) on 2 of Ca₃WO₆(001), with [02-1] along [110], in 64.1 Å² and 260 atoms; the film is strained by +1.8% and −3.3% in the plane and +0.5% along its normal", "values": {"valence_offset_eV": 2.43, "conduction_offset_eV": 3.6, "work_of_separation_J_per_m2": 2.54, "shortest_distance_across_A": 1.39, "interface_dipole_eV": 2.5, "alignment": "staggered (type II), with the lower conduction edge in Ca₃WO₆ and the higher valence edge in BN"}, "standard_errors": {"valence_offset_eV": 0.05, "conduction_offset_eV": 0.05, "interface_dipole_eV": 0.05}, "definitions": {"valence_offset_eV": "The film's valence edge less the substrate's.", "conduction_offset_eV": "The film's conduction edge less the substrate's.", "work_of_separation_J_per_m2": "The energy to part the interface into two relaxed slabs, with the film still strained.", "shortest_distance_across_A": "The shortest distance between an atom of the substrate and one of the film.", "interface_dipole_eV": "How far joining raises the film's levels against the substrate's, from where a common vacuum level puts them.", "standard_errors": "Rough allowances for tied endings, a field in a slab, charge in r²SCAN's bands or a semimetal's gap on the k-mesh. They aren't statistical, and leave out the method's own error."}, "search": ["the learned potential PET-MAD, with D3's dispersion, relaxed 64 placings of 4 pairs of endings, and has a work of separation of 2.88 J/m² for this one", "Ca₃WO₆ ends, before relaxing and in one cell of its face, in Ca₂O, O at 0.4 Å, O₂ at 1.7 Å, CaW at 2.2 Å", "BN(100) is made neutral by a partly filled outer plane, and ends, before relaxing and in 2 cells of its face, in B, N₂ at 0.9 Å, B₂ at 1.8 Å, N₂ at 2.7 Å"], "other_endings": ["in the same DFT with Ca₃WO₆ ending in O₂, CaW at 0.6 Å, O₂ at 1.1 Å, Ca₂O at 2.5 Å, which ranks 0.25 J/m² behind: valence offset +2.30 eV, conduction offset +3.47 eV, dipole +1.55 eV and work of separation 2.29 J/m², with a bare ionisation energy of 6.95 eV for Ca₃WO₆ and B–O nearest across (its joined cell's furthest atom, of Ca, moved 1.22 Å; less sure, for a field in a slab, next to no gap in the joined cell and a rearranged joined cell)", "in the same DFT with BN ending in N, B₂ at 0.9 Å, N₂ at 1.8 Å, B₂ at 2.7 Å, which ranks 0.35 J/m² behind: valence offset −0.90 eV, conduction offset +0.28 eV, dipole +3.17 eV and work of separation 2.14 J/m², with a bare ionisation energy of 10.20 eV for BN and B–O nearest across (its joined cell's furthest atom, of O, moved 2.65 Å; less sure, for a field in a slab, states deep in a bare slab's gap, a rearranged joined cell and the start of a reaction or of mixing)"], "bonding": "shortest distance across 1.39 Å (B–O, the film's atom first); contacts within 1.17 times their covalent radii and 0.7 Å of both atoms' shortest: B–O 4.7 per nm² at 1.39–1.42 Å, N–Ca 12.5 per nm² at 2.26–2.63 Å, B–Ca 6.2 per nm² at 2.61–2.88 Å", "structure": {"cell_A": [[5.518, 5.811, 0.0], [-5.518, 5.811, 0.0], [0.0, 0.0, 48.0]], "symbols": "O O Ca W O O O Ca Ca O O O Ca W O O O Ca Ca O O O Ca W O O O Ca Ca O O O Ca W O O O Ca Ca O O O Ca W O O O Ca Ca O O O Ca W O O O Ca Ca O O O Ca W O O O Ca Ca O O O Ca W O O O Ca Ca O O O Ca W O O O Ca Ca O O O Ca W O O O Ca Ca O B N N B B N N B B N N B B N N B B N N B B N N B B N N B B N N B B N N B B N N B B N N B B N N B B N N B B N N B B N N B B N N B B N N B B N N B B N N B B N N B B N N B B N N B B N N B B N N B B N N B B N N B B N N B B N N B B N N B B N N B B N N B B N N B B N N B B N N B B N N B B N N B B N N B B N N B B N N B B N N B", "substrate_atoms": 100, "positions_from_the_learned_potential_A": [[0.95, 4.42, 7.03], [-3.88, 6.94, 7.56], [2.79, 3.07, 7.6], [-5.23, 5.8, 8.0], [4.19, 4.71, 8.31], [-0.92, 7.3, 8.2], [0.9, 5.41, 9.67], [-2.45, 6.23, 9.66], [-0.07, 3.16, 9.72], [2.24, 2.67, 9.91], [3.8, 4.5, 11.2], [-1.12, 7.66, 11.28], [-5.43, 5.79, 11.79], [-2.68, 8.73, 11.72], [1.28, 3.92, 12.14], [-3.58, 7.11, 12.3], [-2.03, 9.03, 13.53], [0.18, 2.56, 13.68], [2.75, 5.46, 13.77], [-0.55, 6.12, 13.92], [0.99, 4.21, 15.15], [-3.87, 6.83, 15.31], [-2.69, 8.72, 15.72], [-5.44, 5.81, 15.72], [4.02, 4.8, 16.12], [-0.85, 7.42, 16.28], [0.7, 5.5, 17.51], [-2.61, 6.16, 17.66], [-0.03, 9.06, 17.76], [2.18, 2.59, 17.91], [3.73, 4.51, 19.13], [-1.14, 7.7, 19.3], [-5.47, 5.81, 19.7], [-2.71, 8.72, 19.7], [1.24, 3.92, 20.1], [-3.63, 7.11, 20.27], [-2.09, 9.06, 21.51], [0.15, 2.61, 21.54], [2.54, 5.45, 21.67], [-0.67, 6.11, 21.91], [0.95, 4.23, 22.97], [-3.89, 6.79, 23.38], [2.76, 2.95, 23.69], [-5.47, 5.8, 23.62], [4.22, 4.61, 24.24], [-0.94, 7.39, 24.38], [0.81, 5.39, 25.32], [-2.68, 6.58, 25.78], [0.49, 8.96, 25.3], [1.96, 3.01, 25.89], [0.95, 10.23, 7.03], [1.64, 6.94, 7.56], [-2.73, 3.07, 7.6], [0.29, 5.8, 8.0], [-1.32, 4.71, 8.31], [-0.92, 1.49, 8.2], [-4.62, 5.41, 9.67], [3.06, 6.23, 9.66], [-0.07, 8.97, 9.72], [2.24, 8.48, 9.91], [-1.72, 4.5, 11.2], [-1.12, 1.84, 11.28], [0.09, 5.79, 11.79], [-2.68, 2.92, 11.72], [1.28, 9.73, 12.14], [1.94, 7.11, 12.3], [-2.03, 3.22, 13.53], [0.18, 8.37, 13.68], [-2.77, 5.46, 13.77], [4.96, 6.12, 13.92], [0.99, 10.02, 15.15], [1.65, 6.83, 15.31], [-2.69, 2.91, 15.72], [0.07, 5.81, 15.72], [-1.5, 4.8, 16.12], [-0.85, 1.6, 16.28], [-4.82, 5.5, 17.51], [2.91, 6.16, 17.66], [-0.03, 3.25, 17.76], [2.18, 8.41, 17.91], [-1.79, 4.51, 19.13], [-1.14, 1.89, 19.3], [0.05, 5.81, 19.7], [-2.71, 2.91, 19.7], [1.24, 9.73, 20.1], [1.89, 7.11, 20.27], [-2.05, 3.2, 21.5], [0.13, 8.3, 21.64], [-2.78, 5.44, 21.74], [4.89, 6.06, 21.94], [1.1, 10.01, 23.28], [1.46, 6.93, 23.18], [-2.57, 2.72, 23.62], [0.01, 5.75, 23.76], [-1.55, 4.74, 24.25], [-0.8, 1.47, 24.34], [-4.76, 5.55, 25.77], [3.04, 5.5, 25.92], [-0.5, 3.14, 25.86], [2.48, 7.98, 25.86], [-2.82, 7.24, 40.97], [-1.15, 3.74, 40.59], [-2.27, 6.09, 40.59], [-0.06, 4.34, 39.67], [-1.16, 6.66, 39.66], [-0.62, 5.49, 38.76], [-2.8, 4.34, 38.76], [-2.81, 7.24, 37.85], [-1.71, 4.92, 37.84], [-1.16, 3.76, 36.96], [-2.26, 6.08, 36.96], [-0.05, 4.34, 36.05], [-1.16, 6.66, 36.05], [-0.61, 5.5, 35.14], [-2.81, 4.34, 35.14], [-2.81, 7.24, 34.23], [-1.71, 4.92, 34.23], [-1.16, 3.76, 33.33], [-2.26, 6.08, 33.33], [-3.36, 5.5, 32.42], [-1.16, 6.66, 32.42], [-0.61, 5.5, 31.51], [-2.81, 4.34, 31.51], [-2.82, 7.25, 30.61], [-1.71, 4.91, 30.61], [-1.14, 3.74, 29.71], [-2.28, 6.08, 29.72], [-3.42, 5.54, 28.8], [-1.15, 6.64, 28.84], [-0.58, 5.48, 27.92], [-2.84, 4.33, 27.91], [-1.7, 4.89, 27.63], [0.5, 6.08, 40.97], [2.16, 2.58, 40.59], [1.04, 4.93, 40.59], [-2.26, 8.99, 39.67], [2.15, 5.5, 39.66], [2.69, 4.33, 38.76], [0.51, 3.18, 38.76], [0.5, 6.08, 37.85], [1.6, 3.76, 37.84], [2.15, 2.59, 36.96], [1.05, 4.92, 36.96], [-2.26, 8.99, 36.05], [2.15, 5.5, 36.05], [2.7, 4.34, 35.14], [0.5, 3.18, 35.14], [0.5, 6.08, 34.23], [1.6, 3.76, 34.23], [2.15, 2.59, 33.33], [1.05, 4.92, 33.33], [-0.05, 4.34, 32.42], [2.15, 5.5, 32.42], [2.7, 4.34, 31.51], [0.5, 3.18, 31.51], [0.51, 6.07, 30.61], [1.61, 3.75, 30.61], [2.15, 2.57, 29.71], [1.06, 4.93, 29.71], [0.03, 4.28, 28.81], [2.16, 5.52, 28.73], [2.68, 4.31, 27.9], [0.56, 3.18, 27.92], [1.73, 3.51, 27.16], [1.6, 9.57, 40.97], [3.26, 6.07, 40.59], [2.14, 8.42, 40.59], [4.36, 6.66, 39.67], [-2.26, 3.18, 39.66], [-1.72, 2.01, 38.76], [1.61, 6.67, 38.76], [1.6, 9.57, 37.85], [2.71, 7.24, 37.84], [3.26, 6.08, 36.96], [2.15, 8.41, 36.96], [4.36, 6.66, 36.05], [-2.26, 3.18, 36.05], [-1.71, 2.01, 35.14], [1.6, 6.66, 35.14], [1.6, 9.57, 34.23], [2.7, 7.24, 34.23], [3.26, 6.08, 33.33], [2.15, 8.41, 33.33], [1.05, 7.82, 32.42], [-2.26, 3.18, 32.42], [-1.71, 2.01, 31.51], [1.6, 6.66, 31.51], [1.59, 9.57, 30.6], [2.71, 7.23, 30.6], [3.26, 6.08, 29.7], [2.15, 8.42, 29.72], [1.09, 7.77, 28.79], [-2.23, 3.12, 28.81], [-1.71, 2.04, 27.9], [1.66, 6.72, 27.88], [2.61, 7.56, 27.16], [-0.61, 2.59, 40.97], [-4.46, 4.9, 40.59], [-0.06, 1.44, 40.59], [-3.37, 5.5, 39.67], [1.05, 2.01, 39.66], [-3.93, 6.66, 38.76], [4.92, 5.51, 38.76], [-0.61, 2.59, 37.85], [-5.02, 6.08, 37.84], [-4.47, 4.92, 36.96], [-0.05, 1.43, 36.96], [-3.36, 5.5, 36.05], [1.05, 2.01, 36.05], [-3.92, 6.66, 35.14], [4.91, 5.5, 35.14], [-0.61, 2.59, 34.23], [-5.02, 6.08, 34.23], [-4.47, 4.92, 33.33], [-0.05, 1.43, 33.33], [4.36, 6.66, 32.42], [1.05, 2.01, 32.42], [-3.92, 6.66, 31.51], [4.91, 5.5, 31.51], [-0.6, 2.58, 30.61], [-5.03, 6.09, 30.6], [-4.49, 4.92, 29.71], [-0.06, 1.44, 29.71], [4.36, 6.69, 28.75], [1.04, 1.97, 28.75], [-3.96, 6.61, 27.87], [4.9, 5.55, 27.86], [-4.99, 5.93, 27.1], [3.81, 4.92, 40.97], [-0.05, 7.23, 40.59], [-1.17, 9.58, 40.59], [1.05, 7.82, 39.67], [-0.06, 10.15, 39.66], [0.48, 8.98, 38.76], [-1.7, 7.83, 38.76], [3.81, 4.92, 37.85], [-0.61, 8.41, 37.84], [-0.05, 7.24, 36.96], [-1.16, 9.57, 36.96], [1.05, 7.82, 36.05], [-0.05, 10.15, 36.05], [0.5, 8.99, 35.14], [-1.71, 7.82, 35.14], [3.81, 4.92, 34.23], [-0.61, 8.41, 34.23], [-0.05, 7.24, 33.33], [-1.16, 9.57, 33.33], [-2.26, 8.99, 32.42], [-0.05, 10.15, 32.42], [0.5, 8.99, 31.51], [-1.71, 7.82, 31.51], [3.8, 4.94, 30.6], [-0.61, 8.42, 30.61], [-0.04, 7.23, 29.71], [-1.17, 9.59, 29.7], [-2.31, 9.04, 28.82], [-0.1, 10.23, 28.77], [0.47, 9.03, 27.86], [-1.73, 7.75, 27.89], [-0.64, 8.39, 27.59]], "relaxed_positions_A": [[0.95, 4.42, 7.03], [-3.88, 6.94, 7.56], [2.79, 3.07, 7.6], [-5.23, 5.8, 8.0], [4.19, 4.71, 8.31], [-0.92, 7.3, 8.2], [0.9, 5.41, 9.67], [-2.45, 6.23, 9.66], [-0.07, 3.16, 9.72], [2.24, 2.67, 9.91], [3.8, 4.5, 11.2], [-1.12, 7.66, 11.28], [-5.43, 5.79, 11.79], [-2.68, 8.73, 11.72], [1.28, 3.92, 12.14], [-3.58, 7.11, 12.3], [-2.03, 9.03, 13.53], [0.18, 2.56, 13.68], [2.75, 5.46, 13.77], [-0.55, 6.12, 13.92], [0.99, 4.21, 15.15], [-3.87, 6.83, 15.31], [-2.69, 8.72, 15.72], [-5.44, 5.81, 15.72], [4.02, 4.8, 16.12], [-0.85, 7.42, 16.28], [0.7, 5.5, 17.51], [-2.61, 6.16, 17.66], [-0.03, 9.06, 17.76], [2.18, 2.59, 17.91], [3.73, 4.51, 19.13], [-1.14, 7.7, 19.3], [-5.47, 5.81, 19.7], [-2.71, 8.72, 19.7], [1.24, 3.92, 20.1], [-3.63, 7.11, 20.27], [-2.09, 9.05, 21.5], [0.17, 2.61, 21.59], [2.57, 5.47, 21.71], [-0.66, 6.12, 21.87], [0.98, 4.26, 22.96], [-3.86, 6.81, 23.35], [2.76, 2.97, 23.7], [-5.46, 5.83, 23.64], [4.19, 4.67, 24.21], [-0.92, 7.43, 24.36], [0.81, 5.41, 25.31], [-2.67, 6.63, 25.83], [0.48, 9.0, 25.34], [1.95, 3.02, 25.88], [0.95, 10.23, 7.03], [1.64, 6.94, 7.56], [-2.73, 3.07, 7.6], [0.29, 5.8, 8.0], [-1.32, 4.71, 8.31], [-0.92, 1.49, 8.2], [-4.62, 5.41, 9.67], [3.06, 6.23, 9.66], [-0.07, 8.97, 9.72], [2.24, 8.48, 9.91], [-1.72, 4.5, 11.2], [-1.12, 1.84, 11.28], [0.09, 5.79, 11.79], [-2.68, 2.92, 11.72], [1.28, 9.73, 12.14], [1.94, 7.11, 12.3], [-2.03, 3.22, 13.53], [0.18, 8.37, 13.68], [-2.77, 5.46, 13.77], [4.96, 6.12, 13.92], [0.99, 10.02, 15.15], [1.65, 6.83, 15.31], [-2.69, 2.91, 15.72], [0.07, 5.81, 15.72], [-1.5, 4.8, 16.12], [-0.85, 1.6, 16.28], [-4.82, 5.5, 17.51], [2.91, 6.16, 17.66], [-0.03, 3.25, 17.76], [2.18, 8.41, 17.91], [-1.79, 4.51, 19.13], [-1.14, 1.89, 19.3], [0.05, 5.81, 19.7], [-2.71, 2.91, 19.7], [1.24, 9.73, 20.1], [1.89, 7.11, 20.27], [-2.05, 3.19, 21.49], [0.13, 8.3, 21.69], [-2.75, 5.45, 21.79], [4.93, 6.07, 21.93], [1.09, 10.02, 23.29], [1.47, 6.94, 23.16], [-2.59, 2.74, 23.64], [0.02, 5.77, 23.76], [-1.55, 4.77, 24.19], [-0.76, 1.56, 24.27], [-4.78, 5.61, 25.73], [3.04, 5.48, 25.99], [-0.56, 3.14, 25.91], [2.47, 7.99, 25.84], [-2.84, 7.23, 40.96], [-1.18, 3.73, 40.58], [-2.3, 6.08, 40.59], [-0.08, 4.33, 39.67], [-1.18, 6.65, 39.66], [-0.64, 5.48, 38.76], [-2.83, 4.33, 38.76], [-2.84, 7.23, 37.84], [-1.73, 4.91, 37.84], [-1.18, 3.75, 36.95], [-2.29, 6.07, 36.95], [-0.08, 4.33, 36.04], [-1.18, 6.65, 36.04], [-0.63, 5.49, 35.14], [-2.84, 4.33, 35.14], [-2.84, 7.23, 34.23], [-1.74, 4.91, 34.23], [-1.18, 3.75, 33.32], [-2.29, 6.07, 33.32], [-3.39, 5.49, 32.41], [-1.18, 6.65, 32.41], [-0.63, 5.49, 31.51], [-2.84, 4.33, 31.51], [-2.84, 7.23, 30.61], [-1.73, 4.89, 30.6], [-1.15, 3.73, 29.7], [-2.29, 6.07, 29.71], [-3.44, 5.52, 28.79], [-1.18, 6.63, 28.82], [-0.6, 5.48, 27.89], [-2.88, 4.32, 27.87], [-1.73, 4.88, 27.65], [0.47, 6.07, 40.96], [2.13, 2.57, 40.58], [1.01, 4.92, 40.59], [-2.29, 8.98, 39.67], [2.13, 5.49, 39.66], [2.67, 4.32, 38.76], [0.48, 3.17, 38.76], [0.47, 6.07, 37.84], [1.58, 3.75, 37.84], [2.13, 2.58, 36.95], [1.02, 4.91, 36.95], [-2.29, 8.98, 36.04], [2.13, 5.49, 36.04], [2.68, 4.33, 35.14], [0.47, 3.16, 35.14], [0.47, 6.07, 34.23], [1.58, 3.75, 34.23], [2.13, 2.58, 33.32], [1.02, 4.91, 33.32], [-0.08, 4.33, 32.41], [2.13, 5.49, 32.41], [2.68, 4.33, 31.51], [0.47, 3.16, 31.51], [0.48, 6.06, 30.6], [1.58, 3.74, 30.6], [2.14, 2.56, 29.7], [1.04, 4.93, 29.7], [0.01, 4.27, 28.8], [2.14, 5.51, 28.73], [2.66, 4.29, 27.88], [0.54, 3.16, 27.9], [1.72, 3.5, 27.16], [1.57, 9.56, 40.96], [3.24, 6.06, 40.58], [2.12, 8.41, 40.59], [4.33, 6.65, 39.67], [-2.29, 3.17, 39.66], [-1.75, 2.0, 38.76], [1.59, 6.66, 38.76], [1.58, 9.56, 37.84], [2.68, 7.23, 37.84], [3.23, 6.07, 36.95], [2.13, 8.39, 36.95], [4.33, 6.65, 36.04], [-2.29, 3.16, 36.04], [-1.74, 2.0, 35.14], [1.58, 6.65, 35.14], [1.58, 9.56, 34.23], [2.68, 7.23, 34.23], [3.23, 6.07, 33.32], [2.13, 8.39, 33.32], [1.02, 7.81, 32.41], [-2.29, 3.16, 32.41], [-1.74, 2.0, 31.51], [1.58, 6.65, 31.51], [1.57, 9.56, 30.59], [2.68, 7.22, 30.59], [3.24, 6.07, 29.69], [2.13, 8.41, 29.7], [1.07, 7.76, 28.78], [-2.26, 3.12, 28.8], [-1.73, 2.04, 27.87], [1.63, 6.71, 27.84], [2.58, 7.57, 27.16], [-0.63, 2.58, 40.96], [-4.49, 4.89, 40.58], [-0.09, 1.43, 40.59], [-3.39, 5.49, 39.67], [1.02, 2.0, 39.66], [-3.96, 6.64, 38.76], [4.9, 5.5, 38.76], [-0.63, 2.58, 37.84], [-5.05, 6.07, 37.84], [-4.49, 4.91, 36.95], [-0.08, 1.42, 36.95], [-3.39, 5.49, 36.04], [1.02, 2.0, 36.04], [-3.94, 6.65, 35.14], [4.89, 5.49, 35.14], [-0.63, 2.58, 34.23], [-5.05, 6.07, 34.23], [-4.49, 4.91, 33.32], [-0.08, 1.42, 33.32], [4.33, 6.65, 32.41], [1.02, 2.0, 32.41], [-3.94, 6.65, 31.51], [4.89, 5.49, 31.51], [-0.62, 2.57, 30.6], [-5.06, 6.08, 30.59], [-4.51, 4.91, 29.69], [-0.08, 1.43, 29.69], [4.33, 6.68, 28.74], [1.02, 1.97, 28.75], [-3.97, 6.6, 27.85], [4.87, 5.54, 27.82], [-5.01, 5.94, 27.09], [3.78, 4.91, 40.96], [-0.07, 7.22, 40.58], [-1.19, 9.57, 40.59], [1.02, 7.81, 39.67], [-0.08, 10.14, 39.66], [0.46, 8.97, 38.76], [-1.72, 7.82, 38.76], [3.78, 4.91, 37.84], [-0.63, 8.39, 37.84], [-0.08, 7.23, 36.95], [-1.18, 9.56, 36.95], [1.02, 7.81, 36.04], [-0.08, 10.14, 36.04], [0.47, 8.98, 35.14], [-1.74, 7.81, 35.14], [3.78, 4.91, 34.23], [-0.63, 8.39, 34.23], [-0.08, 7.23, 33.32], [-1.18, 9.56, 33.32], [-2.29, 8.98, 32.41], [-0.08, 10.14, 32.41], [0.47, 8.98, 31.51], [-1.74, 7.81, 31.51], [3.78, 4.93, 30.59], [-0.63, 8.4, 30.6], [-0.06, 7.22, 29.7], [-1.19, 9.58, 29.69], [-2.32, 9.02, 28.81], [-0.12, 10.22, 28.75], [0.46, 9.02, 27.84], [-1.76, 7.75, 27.89], [-0.65, 8.37, 27.61]], "largest_force_eV_per_A": 0.209}, "notes_on_the_results": {"warnings": ["The slab of BN carries a field, by which its levels are put 0.33 eV higher at the interface than in its middle. The values are less sure for that.", "BN's bare levels, and so the dipole, are those of its partly filled plane, and may be far from a real surface's. So may the line-up, where the crystals hardly bond."]}, "run_times": ["structure search with the learned potential PET-MAD and D3 (260 atoms): 1,072 s on 16 vCPUs (Intel Xeon).", "r²SCAN+rVV10 potentials and edges of a bulk crystal in our DFT code, 2 runs (2 to 20 atoms): 5 to 10 s each on 16 vCPUs (AMD EPYC, Intel Xeon).", "HSE06 band edges of a bulk crystal in our DFT code (20 atoms): 14 s on 60 vCPUs (Intel Xeon).", "HSE06 band edges of a bulk crystal in our DFT code (2 atoms): 6 s on 16 vCPUs (AMD EPYC).", "r²SCAN+rVV10 relaxation of a slab in our DFT code, 10 runs (100 to 260 atoms): 70 to 1,565 s each on 16 vCPUs (AMD EPYC).", "r²SCAN+rVV10 single point of a slab in our DFT code, 7 runs (100 to 260 atoms): 62 to 560 s each on 16 vCPUs (AMD EPYC, Intel Xeon)."]}